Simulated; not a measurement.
{"material": "Pm-3m LaCd(100) on Pnma Sb₂Se₃(100)", "family": "metals on semiconductors and insulators", "design": {"substrate": "Sb2Se3", "film": "LaCd", "fit": 1}, "method": "One abrupt interface between two stoichiometric slabs in vacuum, at 0 K, with the film strained to the substrate. Indices are on the axes of each space group's standard setting. Each crystal was relaxed beforehand in r²SCAN+rVV10 in VASP. The learned potential PET-MAD ranked its faces and endings, and with D3 chose the arrangement, and but for magnetic metals and some other magnets set the film's thinning and inner displacements and each slab's far face, which DFT holds as they are. r²SCAN+rVV10 in our DFT code (PAW, 480 eV, dipole correction) relaxed up to 6 Å on each side of the interface, and the same atoms of each slab alone, for up to three pairs of endings. The values are those of the pair with the highest work of separation less the cost of its two cuts, which is the potential's less what the bare slabs gain in DFT. Band edges are those of the unstrained bulk crystals in HSE06, plus any spin–orbit shift from r²SCAN in VASP, lined up by the atoms' potentials in each slab's middle, and followed to the interface along any field there.", "check_against_measurements": {"summary": "The barriers were compared with published measurements on 249 pairs, whatever face was measured and with a pair's two barriers related by its measured gap, and were 0.45 eV off for electrons and 0.53 for holes (root mean square), with the largest misses on wide gaps. Their differences between two substrates under one metal beat predicting none, though for electrons only narrowly without the gaps of over 5 eV, but those between two metals on one substrate didn't: they were 0.44 eV off against 0.38, though 70% of those measured at 0.2 eV or more had the right sign. The works were compared with those of 62 pairs, mostly from liquid drops on ceramics or glass and then raised by 28% (the median by which the solid metals' calculated surface energies exceed their liquids' measured surface tensions), and were 0.76 J/m² too high on average, most of all on nitrides, SiC and diamond, and their differences were worse than predicting none (1.04 against 0.54 J/m²). The dipole is unchecked. Where two metals' barriers were calculated to differ by 0.65 eV or more, the measured difference was typically a third of that, so a ranking of metals is the calculation's, and may not hold in real contacts. The 25 electron barriers that were calculated at 0.6 eV or less, with 1.5 eV or more for holes, were 0.5 eV too low on average. About a fifth of the library was added after this comparison: most of its magnets, ordered alloys and semimetals, every crystal of over 24 atoms, and those with Pr, Nd or a noble gas. Eleven electron barriers with those metals, seven of them Cr's, were then 0.77 eV off, or 0.43 without Cr on BN, which was 2.2 eV too low. Three more were stopped unfinished.", "properties": {"electron barrier": {"bar": "missed, with an error in a change of substrate of 0.63 eV, against a bar of 0.40 and 1.31 for predicting no change", "least_change_taken_as_resolved": "0.65 eV"}, "hole barrier": {"bar": "missed, with an error in a change of substrate of 0.80 eV, against a bar of 0.40 and 1.71 for predicting no change", "least_change_taken_as_resolved": "0.8 eV"}}, "failed": {"a barrier's change between two metals on one substrate": "an error of 0.44 eV, against a bar of 0.40 and 0.38 for predicting no change", "work of separation": "an error in a change of 1.04 J/m², against a bar of 0.45 and 0.54 for predicting no change"}}, "known_limit": "Against measurements of liquid metals on crystals with a gap, this method's works of separation did worse than predicting no change. They are those of ideal, clean faces, and can be many times the measured ones, above all on diamond, SiC and nitrides.", "warnings": ["Nothing tests how far the two crystals would react in time, or whether this interface could be grown. Other faces, endings or oxygen contents can give very different values."], "caution": "Some of these results are doubtful; see the notes after them.", "substrate": {"formula": "Sb2Se3", "space_group": "Pnma", "lattice_lengths_A": [11.993, 3.991, 11.636], "face": "(100)", "cells_in_the_ending": 1, "outer_planes_before_relaxing": "Se, SbSe at 0.9 Å, SbSe at 2.0 Å, SbSe at 3.0 Å", "on_the_relaxed_bare_face": "each element's outermost atom lies at a depth of 0.0 Å for Se and 0.9 Å for Sb", "hse06_gap_eV": 1.34, "r2scan_rvv10_gap_without_spin_orbit_coupling_eV": 1.12, "spin_orbit_coupling_included": true, "bare_ionisation_energy_eV": 5.47, "bare_electron_affinity_eV": 4.13}, "film": {"formula": "LaCd", "space_group": "Pm-3m", "lattice_lengths_A": [3.905, 3.905, 3.905], "face": "(100)", "cells_in_the_ending": 1, "outer_planes_before_relaxing": "La, Cd at 2.0 Å", "on_the_relaxed_bare_face": "each element's outermost atom lies at a depth of 0.0 Å for La and 1.7 Å for Cd", "note": "The lattice lengths are the unstrained crystal's, and the bare levels the strained film's.", "bare_work_function_eV": 2.82}, "fit": "3 cells of LaCd(100) on 1 of Sb₂Se₃(100), with [010] along [010], in 46.4 Å² and 58 atoms; the film is strained by +2.2% and −0.7% in the plane and −1.4% along its normal", "values": {"electron_barrier_eV": 0.86, "hole_barrier_eV": 0.48, "work_of_separation_J_per_m2": 3.06, "shortest_distance_across_A": 2.85, "interface_dipole_eV": -2.17}, "standard_errors": {}, "definitions": {"electron_barrier_eV": "The substrate's conduction edge less the Fermi level.", "hole_barrier_eV": "The Fermi level less the substrate's valence edge.", "work_of_separation_J_per_m2": "The energy to part the interface into two relaxed slabs, with the film still strained.", "shortest_distance_across_A": "The shortest distance between an atom of the substrate and one of the film.", "interface_dipole_eV": "How far joining raises the film's levels against the substrate's, from where a common vacuum level puts them."}, "search": ["the learned potential PET-MAD, with D3's dispersion, relaxed 32 placings of 2 pairs of endings, and has a work of separation of 3.04 J/m² for this one", "Sb₂Se₃ ends, before relaxing and in one cell of its face, in Se, SbSe at 0.9 Å, SbSe at 2.0 Å, SbSe at 3.0 Å", "LaCd ends, before relaxing and in one cell of its face, in La, Cd at 2.0 Å"], "other_endings": [], "bonding": "shortest distance across 2.85 Å (Cd–Se, the film's atom first); contacts within 1.17 times their covalent radii and 0.7 Å of both atoms' shortest: Cd–Se 4.3 per nm² at 2.85–2.91 Å, La–Se 19.4 per nm² at 2.88–3.05 Å, La–Sb 8.6 per nm² at 3.19–3.21 Å", "structure": {"cell_A": [[3.991, 0.0, 0.0], [0.0, 11.636, 0.0], [0.0, 0.0, 48.0]], "symbols": "Se Sb Se Se Sb Sb Se Se Sb Se Se Sb Se Se Sb Sb Se Se Sb Se Se Sb Se Se Sb Sb Se Se Sb Se Se Sb Se Se Sb Sb Se Se Sb Se Cd La Cd La Cd La Cd La Cd La Cd La Cd La Cd La Cd La", "substrate_atoms": 40, "positions_from_the_learned_potential_A": [[0.99, 2.22, 6.86], [2.99, 0.53, 7.73], [2.99, 5.28, 7.67], [1.0, 10.08, 8.85], [0.99, 4.04, 8.92], [2.99, 7.88, 9.84], [2.99, 1.49, 10.11], [0.99, 6.42, 10.94], [0.99, 11.21, 11.18], [2.99, 9.39, 12.01], [1.0, 3.57, 12.96], [2.99, 5.38, 13.74], [2.99, 0.63, 13.95], [1.0, 7.3, 14.84], [1.0, 2.0, 15.12], [2.99, 9.64, 15.84], [2.99, 4.33, 16.12], [1.0, 11.0, 17.01], [1.0, 6.26, 17.22], [2.99, 8.07, 18.0], [1.0, 2.25, 18.96], [2.99, 0.44, 19.74], [2.99, 5.18, 19.95], [1.0, 10.15, 20.84], [1.0, 3.82, 21.12], [2.99, 7.81, 21.84], [2.99, 1.49, 22.12], [1.0, 6.45, 23.01], [1.0, 11.2, 23.22], [2.99, 9.39, 24.0], [1.02, 3.65, 24.87], [3.04, 5.6, 25.77], [3.03, 0.61, 25.98], [1.02, 7.31, 26.85], [1.03, 2.29, 27.08], [3.04, 10.79, 28.12], [3.03, 4.15, 27.96], [1.03, 2.8, 30.61], [1.03, 6.88, 29.43], [1.03, 10.37, 30.92], [1.04, 6.65, 41.14], [3.03, 8.59, 39.35], [1.04, 6.66, 37.42], [3.05, 8.54, 35.53], [1.05, 6.59, 33.57], [3.03, 8.35, 31.45], [1.04, 2.77, 41.14], [3.03, 4.71, 39.35], [1.04, 2.78, 37.42], [3.03, 4.7, 35.41], [1.04, 2.81, 33.5], [3.03, 4.91, 30.96], [1.04, 10.53, 41.14], [3.03, 0.83, 39.35], [1.04, 10.54, 37.42], [3.03, 0.92, 35.46], [1.05, 10.55, 33.75], [3.03, 0.78, 31.19]], "relaxed_positions_A": [[0.99, 2.22, 6.86], [2.99, 0.53, 7.73], [2.99, 5.28, 7.67], [1.0, 10.08, 8.85], [0.99, 4.04, 8.92], [2.99, 7.88, 9.84], [2.99, 1.49, 10.11], [0.99, 6.42, 10.94], [0.99, 11.21, 11.18], [2.99, 9.39, 12.01], [1.0, 3.57, 12.96], [2.99, 5.38, 13.74], [2.99, 0.63, 13.95], [1.0, 7.3, 14.84], [1.0, 2.0, 15.12], [2.99, 9.64, 15.84], [2.99, 4.33, 16.12], [1.0, 11.0, 17.01], [1.0, 6.26, 17.22], [2.99, 8.07, 18.0], [1.0, 2.25, 18.96], [2.99, 0.44, 19.74], [2.99, 5.18, 19.95], [1.0, 10.15, 20.84], [1.0, 3.82, 21.12], [2.99, 7.81, 21.84], [2.99, 1.49, 22.12], [1.0, 6.45, 23.01], [1.0, 11.2, 23.22], [2.99, 9.39, 24.0], [1.03, 3.74, 24.88], [3.04, 5.66, 25.8], [3.02, 0.69, 25.91], [1.03, 7.31, 27.02], [1.03, 2.33, 27.06], [3.03, 10.89, 28.06], [3.03, 4.17, 27.97], [1.04, 2.71, 30.56], [1.03, 6.83, 29.55], [1.03, 10.37, 30.85], [1.03, 6.61, 41.18], [3.03, 8.55, 39.39], [1.04, 6.62, 37.45], [3.03, 8.53, 35.5], [1.04, 6.53, 33.6], [3.03, 8.4, 31.51], [1.03, 2.73, 41.18], [3.03, 4.67, 39.39], [1.04, 2.74, 37.45], [3.03, 4.65, 35.43], [1.04, 2.78, 33.47], [3.03, 4.77, 30.96], [1.03, 10.49, 41.18], [3.03, 0.79, 39.39], [1.04, 10.5, 37.45], [3.03, 0.89, 35.44], [1.04, 10.54, 33.69], [3.03, 0.75, 31.34]], "largest_force_eV_per_A": 0.03}, "notes_on_the_results": {"warnings": ["The joined cell has rearranged, moving an atom of Se in Sb₂Se₃ by 3.7 Å, and another search could end elsewhere.", "The crystals have begun to react or mix, and the values include that. These atoms have lost at least half of their shortest bonds to their own crystal, and are bonded to the other: 1 Se of Sb₂Se₃ (from Sb to La) and 1 Sb of Sb₂Se₃ (from Se to La)."]}, "run_times": ["structure search with the learned potential PET-MAD and D3 (58 atoms): 198 s on 16 vCPUs (AMD EPYC).", "r²SCAN+rVV10 potentials and edges of a bulk crystal in our DFT code (20 atoms): 27 s on 16 vCPUs (AMD EPYC).", "HSE06 band edges of a bulk crystal in our DFT code (20 atoms): 43 s on 16 vCPUs (AMD EPYC).", "r²SCAN+rVV10 relaxation of a slab in our DFT code, 2 runs (40 to 58 atoms): 58 to 176 s each on 16 vCPUs (Intel Xeon).", "r²SCAN+rVV10 single point of a slab in our DFT code, 2 runs (40 to 58 atoms): 56 to 180 s each on 16 vCPUs (AMD EPYC).", "r²SCAN+rVV10 relaxation of a slab in our DFT code (18 atoms): 58 s on 16 vCPUs (AMD EPYC).", "r²SCAN+rVV10 single point of a slab in our DFT code (18 atoms): 60 s on 16 vCPUs (AMD EPYC)."]}